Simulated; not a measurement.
{"subject": "Diffusion of C in place of N, with one N vacancy, along the Σ5 (310)[001] symmetric tilt boundary of TiN (rock salt)", "series": ["Vacancies, alone or with a guest, diffusing along the Σ5 (310)[001] symmetric tilt boundary of TiN (rock salt), in which the moving element changes", "Diffusion of C in place of N, with one N vacancy, along grain boundaries of TiN (rock salt), in which the boundary changes"], "method": "Plane-wave PAW r²SCAN, at a cutoff of 510 eV, with no spin–orbit coupling, zero-point energy, tunnelling or entropy. The periodic cell has 152 sites and one defect, 7.9 Å from its images. Its size is fixed, as are the atoms at its second boundary, 13.4 Å away. The perfect crystal's cell has 128 sites, and meshes that are about as dense. A learned potential proposed the defect's forms and the hops between them, some of several atoms at once, within about 4.5 Å of the boundary. An optimiser of ours then relaxed on r²SCAN's forces the forms that might be lowest, and the forms and saddles of the lowest routes, aiming at 0.03 eV/Å, on 6 k-points and with a Gaussian smearing of 0.25 eV. Those runs had no spin. It passed by those of the host's hops that the potential, corrected by the case's DFT results, put about 0.3 eV or more under their route's top. For some lesser hop it found only a path that stays under the route's top, and no saddle. Hops in which atoms pass from site to site in a ring round the cell were left out. Each relaxed hop was traced from end to end, in steps that move no atom by more than about 1 Å, so a short one may have no points but its ends and its top. No frequencies were calculated. Each energy is a single point on 36 k-points, with a search for lower electronic states, extrapolated from a smearing of 0.15 eV. There the program solves a few k-points and interpolates to the rest, and the search's trials take a coarser mesh. The other methods are such single points on r²SCAN's deciding structures, on 36 k-points, scaled to their own volume of TiN: PBEsol (480 eV, lengths × 0.9931) and RPBE (480 eV, lengths × 1.01). Lengths, charges and moments are r²SCAN's. A route is a chain of hops that carries C on without end, at least partly along the named direction, and its migration barrier is its highest point over that defect's lowest form. A guest and its vacancy or extra atom travel together, within about half the cell's width, so routes on which they part are left out. Of the host's atoms only N was sent from site to site, so forms and routes with antisites weren't sought, though any that turned up count. They could raise or lower the barrier. Each migration barrier counts from the lowest state in its own cell, so where the boundary binds the mover it can have a higher one than the crystal and still carry more.", "known_errors": "In random cases without a gap, a second search, twice as hard and on another potential, changed the easiest direction's value by 0.03 eV on average (2% of the mean value), and by over 0.1 eV in 4 of 32, and the other direction's by 0.02 eV on average (1% of the mean value), and by over 0.1 eV in 3 of 32. In tests, mostly of metals' grain boundaries, a new search in a cell of about twice the area changed the easiest direction's value by 0.15 eV on average (8% of the mean value), and by over 0.1 eV in 7 of 12, and the other direction's by 0.13 eV on average (6% of the mean value), and by over 0.1 eV in 3 of 11. One ordered boundary or interface at 0 K isn't a real one, which is more disordered and has many routes.", "lab_check": "Too few measurements could be compared to pass or fail our migration barriers in conducting compounds. The mean error of r²SCAN was 1.56 eV for 3 loosely measured activation energies of guests in films of TiN (205% of their size, with all of ours too high). Such measurements disagree widely, and a film may have open gaps between its grains.", "clean_boundary": {"method": "r²SCAN", "crystal": "rock salt", "sigma": 5, "disorientation_deg": 36.87, "energy_J_m2": 1.994, "excess_volume_A": 0.64, "work_of_separation_J_m2": 2.0, "roomiest_hole_radius_A": 2.1, "roomiest_hole_radius_in_the_bulk_A": 1.83, "repeat_in_coincidence_cells": 1, "found_by": "A search of 609 trials on interatomic potentials, ranked by the learned PET-MAD, varied the grains' slide, the boundary's number of atoms and its repeat, at the crystal's composition. r²SCAN relaxed the lowest candidates, and this is the lowest of those that ended soundly, or the simplest that ties with it. Another form lies within 3% of its energy."}, "in_the_perfect_crystal": [{"defect": "C in place of N, with one N vacancy", "searched": {"PET-MAD": {"starts": 20, "forms": 5, "paths": 11}, "r²SCAN": {"forms": 4, "paths": 1}}, "forms": [{"form": "A", "C": {"neighbours_A": {"Ti": [2.05, 2.09, 2.1, 2.1, 2.11, 2.11]}, "next_atom_beyond_those_A": 2.99, "Voronoi_volume_A3": 9.2, "from_the_nearest_N_site_A": 0.0}, "emptiest_N_site_before_it_was_emptied": {"neighbours_A": {"Ti": [2.12, 2.12, 2.12, 2.12, 2.12, 2.12]}, "next_atom_beyond_those_A": 2.99, "Voronoi_volume_A3": 9.5}, "nearest_atom_to_that_site_now_A": 2.18, "C_to_that_A": 4.23, "over_the_lowest_form_eV": {"r²SCAN": 0.0}}, {"form": "B", "C": {"neighbours_A": {"Ti": [2.1, 2.1, 2.1, 2.1, 2.1, 2.1]}, "next_atom_beyond_those_A": 3.0, "Voronoi_volume_A3": 9.3, "from_the_nearest_N_site_A": 0.0}, "emptiest_N_site_before_it_was_emptied": {"neighbours_A": {"Ti": [2.12, 2.12, 2.12, 2.12, 2.12, 2.12]}, "next_atom_beyond_those_A": 2.99, "Voronoi_volume_A3": 9.5}, "nearest_atom_to_that_site_now_A": 2.18, "C_to_that_A": 5.18, "over_the_lowest_form_eV": {"r²SCAN": 0.07}}, {"form": "C", "C": {"neighbours_A": {"Ti": [2.09, 2.09, 2.1, 2.11, 2.11, 2.11]}, "next_atom_beyond_those_A": 2.99, "Voronoi_volume_A3": 9.3, "from_the_nearest_N_site_A": 0.02}, "emptiest_N_site_before_it_was_emptied": {"neighbours_A": {"Ti": [2.12, 2.12, 2.12, 2.12, 2.12, 2.12]}, "next_atom_beyond_those_A": 2.99, "Voronoi_volume_A3": 9.5}, "nearest_atom_to_that_site_now_A": 2.19, "C_to_that_A": 2.97, "over_the_lowest_form_eV": {"r²SCAN": 0.08}}], "main_hops": [{"hop": 1, "between_forms": ["C", "C"], "atoms_that_move_A": [["C", 2.96]], "C_at_the_top": {"neighbours_A": {"Ti": [1.86, 1.86]}, "next_atom_beyond_those_A": 2.43, "Voronoi_volume_A3": 10.8, "Bader_charge_e": -1.77}, "top_over_its_two_ends_eV": {"r²SCAN": [4.47, 4.47]}, "top_over_the_lowest_form_eV": {"r²SCAN": 4.55}}], "lowest_route_in_any_direction": {"hops_in_a_repeat": 7, "repeat_A": 3.0, "highest_hop": 1, "migration_barrier_eV": {"r²SCAN": 4.55, "PBEsol": 4.42, "RPBE": 4.13}}}], "at_the_boundary": [{"defect": "C in place of N, with one N vacancy", "searched": {"PET-MAD": {"starts": 112, "forms": 113, "paths": 670}, "r²SCAN": {"forms": 27, "paths": 17, "further_tops_looked_at": 19}}, "forms": [{"form": "A", "C": {"height_A": 1.13, "neighbours_A": {"Ti": [2.09, 2.12, 2.14, 2.17, 2.24, 2.26]}, "next_atom_beyond_those_A": 3.0, "Voronoi_volume_A3": 10.5, "from_the_nearest_N_site_A": 0.05, "Bader_charge_e": -2.08}, "emptiest_N_site_before_it_was_emptied": {"height_A": 2.11, "neighbours_A": {"Ti": [2.05, 2.06, 2.06, 2.12, 2.12]}, "next_atom_beyond_those_A": 2.83, "Voronoi_volume_A3": 10.8}, "nearest_atom_to_that_site_now_A": 2.07, "C_to_that_A": 3.01, "over_the_lowest_form_eV": {"r²SCAN": 0.0}}, {"form": "B", "C": {"height_A": 2.56, "neighbours_A": {"Ti": [2.04, 2.09, 2.11, 2.12, 2.14, 2.15]}, "next_atom_beyond_those_A": 2.95, "Voronoi_volume_A3": 9.5, "from_the_nearest_N_site_A": 0.04, "Bader_charge_e": -2.06}, "emptiest_N_site_before_it_was_emptied": {"height_A": 2.11, "neighbours_A": {"Ti": [2.05, 2.06, 2.06, 2.12, 2.12]}, "next_atom_beyond_those_A": 2.83, "Voronoi_volume_A3": 10.8}, "nearest_atom_to_that_site_now_A": 2.07, "C_to_that_A": 2.93, "over_the_lowest_form_eV": {"r²SCAN": 0.06}}, {"form": "C", "C": {"height_A": 2.55, "neighbours_A": {"Ti": [2.07, 2.09, 2.09, 2.11, 2.12, 2.17]}, "next_atom_beyond_those_A": 2.95, "Voronoi_volume_A3": 9.4, "from_the_nearest_N_site_A": 0.03, "Bader_charge_e": -2.0}, "emptiest_N_site_before_it_was_emptied": {"height_A": 2.11, "neighbours_A": {"Ti": [2.05, 2.06, 2.06, 2.12, 2.12]}, "next_atom_beyond_those_A": 2.83, "Voronoi_volume_A3": 10.8}, "nearest_atom_to_that_site_now_A": 2.07, "C_to_that_A": 5.29, "over_the_lowest_form_eV": {"r²SCAN": 0.09}}, {"form": "D", "C": {"height_A": 1.09, "neighbours_A": {"Ti": [2.1, 2.12, 2.14, 2.14, 2.27, 2.29]}, "next_atom_beyond_those_A": 3.01, "Voronoi_volume_A3": 10.8, "from_the_nearest_N_site_A": 0.11, "Bader_charge_e": -2.09}, "emptiest_N_site_before_it_was_emptied": {"height_A": 0.65, "neighbours_A": {"Ti": [2.05, 2.06, 2.12, 2.12, 2.24]}, "next_atom_beyond_those_A": 2.83, "Voronoi_volume_A3": 11.2}, "nearest_atom_to_that_site_now_A": 2.15, "C_to_that_A": 3.03, "over_the_lowest_form_eV": {"r²SCAN": 0.17}}, {"form": "E", "C": {"height_A": 0.54, "neighbours_A": {"Ti": [2.08, 2.1, 2.1, 2.13, 2.2]}, "next_atom_beyond_those_A": 3.01, "Voronoi_volume_A3": 12.2, "from_the_nearest_N_site_A": 0.11, "Bader_charge_e": -1.89}, "emptiest_N_site_before_it_was_emptied": {"height_A": 2.11, "neighbours_A": {"Ti": [2.05, 2.06, 2.06, 2.12, 2.12]}, "next_atom_beyond_those_A": 2.83, "Voronoi_volume_A3": 10.8}, "nearest_atom_to_that_site_now_A": 2.07, "C_to_that_A": 2.72, "over_the_lowest_form_eV": {"r²SCAN": 0.55}}, {"form": "F", "C": {"height_A": 1.97, "neighbours_A": {"Ti": [2.03, 2.05, 2.1, 2.1, 2.18]}, "next_atom_beyond_those_A": 2.96, "Voronoi_volume_A3": 11.8, "from_the_nearest_N_site_A": 0.14, "Bader_charge_e": -1.87}, "emptiest_N_site_before_it_was_emptied": {"height_A": 0.65, "neighbours_A": {"Ti": [2.05, 2.06, 2.12, 2.12, 2.24]}, "next_atom_beyond_those_A": 2.83, "Voronoi_volume_A3": 11.2}, "nearest_atom_to_that_site_now_A": 2.15, "C_to_that_A": 2.69, "over_the_lowest_form_eV": {"r²SCAN": 0.84}}, {"form": "G", "C": {"height_A": 0.63, "neighbours_A": {"Ti": [2.05, 2.08, 2.11, 2.11, 2.18]}, "next_atom_beyond_those_A": 2.83, "Voronoi_volume_A3": 11.3, "from_the_nearest_N_site_A": 0.03, "Bader_charge_e": -1.84}, "emptiest_N_site_before_it_was_emptied": {"height_A": 0.65, "neighbours_A": {"Ti": [2.05, 2.06, 2.12, 2.12, 2.24]}, "next_atom_beyond_those_A": 2.83, "Voronoi_volume_A3": 11.2}, "nearest_atom_to_that_site_now_A": 2.16, "C_to_that_A": 3.6, "over_the_lowest_form_eV": {"r²SCAN": 0.95}}, {"form": "H", "C": {"height_A": 0.59, "neighbours_A": {"Ti": [2.08, 2.09, 2.11, 2.15, 2.23]}, "next_atom_beyond_those_A": 2.78, "Voronoi_volume_A3": 11.5, "from_the_nearest_N_site_A": 0.08, "Bader_charge_e": -1.86}, "emptiest_N_site_before_it_was_emptied": {"height_A": 1.18, "neighbours_A": {"Ti": [2.08, 2.09, 2.12, 2.12, 2.25, 2.29]}, "next_atom_beyond_those_A": 2.99, "Voronoi_volume_A3": 10.3}, "nearest_atom_to_that_site_now_A": 2.13, "C_to_that_A": 3.04, "over_the_lowest_form_eV": {"r²SCAN": 1.26}}], "main_hops": [{"hop": 1, "between_forms": ["E", "F"], "atoms_that_move_A": [["C", 2.58]], "C_at_the_top": {"height_A": 0.8, "neighbours_A": {"Ti": [2.06, 2.28]}, "next_atom_beyond_those_A": 2.52, "Voronoi_volume_A3": 13.4, "Bader_charge_e": -1.97}, "top_over_its_two_ends_eV": {"r²SCAN": [1.69, 1.4]}, "top_over_the_lowest_form_eV": {"r²SCAN": 2.25}}, {"hop": 2, "between_forms": ["one that isn't listed", "G"], "atoms_that_move_A": [["N", 3.1]], "N_at_the_top": {"height_A": 1.19, "neighbours_A": {"Ti": [1.98, 1.99, 2.06]}, "next_atom_beyond_those_A": 2.56, "Voronoi_volume_A3": 11.8, "Bader_charge_e": -1.7}, "top_over_the_lowest_form_eV": {"r²SCAN": 3.3}}, {"hop": 3, "between_forms": ["one that isn't listed", "H"], "atoms_that_move_A": [["N", 3.04]], "N_at_the_top": {"height_A": 0.16, "neighbours_A": {"Ti": [1.81, 1.89]}, "next_atom_beyond_those_A": 2.33, "Voronoi_volume_A3": 14.8, "Bader_charge_e": -1.59}, "top_over_the_lowest_form_eV": {"r²SCAN": 3.3}}, {"hop": 4, "between_forms": ["one that isn't listed", "one that isn't listed"], "atoms_that_move_A": [["N", 3.04]], "N_at_the_top": {"height_A": 0.2, "neighbours_A": {"Ti": [1.81, 1.91]}, "next_atom_beyond_those_A": 2.27, "Voronoi_volume_A3": 14.9, "Bader_charge_e": -1.59}, "top_over_the_lowest_form_eV": {"r²SCAN": 3.32}}, {"hop": 5, "between_forms": ["D", "H"], "atoms_that_move_A": [["C", 3.0]], "C_at_the_top": {"height_A": 0.05, "neighbours_A": {"Ti": [1.89, 1.98]}, "next_atom_beyond_those_A": 2.41, "Voronoi_volume_A3": 15.0, "Bader_charge_e": -1.68}, "top_over_its_two_ends_eV": {"r²SCAN": [3.2, 2.11]}, "top_over_the_lowest_form_eV": {"r²SCAN": 3.37}}, {"hop": 6, "between_forms": ["E", "one that isn't listed"], "atoms_that_move_A": [["N", 3.11]], "N_at_the_top": {"height_A": 1.23, "neighbours_A": {"Ti": [1.97, 1.97, 2.07]}, "next_atom_beyond_those_A": 2.6, "Voronoi_volume_A3": 11.9, "Bader_charge_e": -1.69}, "top_over_the_lowest_form_eV": {"r²SCAN": 3.43}}, {"hop": 7, "between_forms": ["one that isn't listed", "H"], "atoms_that_move_A": [["N", 2.92]], "N_at_the_top": {"height_A": 1.52, "neighbours_A": {"Ti": [1.84, 1.88]}, "next_atom_beyond_those_A": 2.49, "Voronoi_volume_A3": 13.7, "Bader_charge_e": -1.58}, "top_over_the_lowest_form_eV": {"r²SCAN": 3.47}}, {"hop": 8, "between_forms": ["G", "H"], "atoms_that_move_A": [["N", 2.98]], "N_at_the_top": {"height_A": 0.25, "neighbours_A": {"Ti": [1.82, 1.93]}, "next_atom_beyond_those_A": 2.52, "Voronoi_volume_A3": 14.3, "Bader_charge_e": -1.58}, "top_over_its_two_ends_eV": {"r²SCAN": [2.57, 2.27]}, "top_over_the_lowest_form_eV": {"r²SCAN": 3.52}}], "lowest_route_along_[001]": {"hops_in_a_repeat": 16, "repeat_A": {"[001]": 4.23, "[1-30]": 0.0}, "highest_hop": 5, "migration_barrier_eV": {"r²SCAN": 3.37, "PBEsol": 3.3, "RPBE": 3.01}}, "lowest_route_along_[1-30]": {"hops_in_a_repeat": 24, "repeat_A": {"[001]": 0.0, "[1-30]": 6.69}, "highest_hop": 8, "migration_barrier_eV": {"r²SCAN": 3.52, "PBEsol": 3.44, "RPBE": 3.08}}}], "result": {"in the perfect crystal": {"migration_barrier_eV": {"r²SCAN": 4.55, "PBEsol": 4.42, "RPBE": 4.13}}, "along [001]": {"migration_barrier_eV": {"r²SCAN": 3.37, "PBEsol": 3.3, "RPBE": 3.01}}, "along [1-30]": {"migration_barrier_eV": {"r²SCAN": 3.52, "PBEsol": 3.44, "RPBE": 3.08}}, "segregation_energy_eV_negative_if_bound": {"r²SCAN": -0.51, "PBEsol": -0.47, "RPBE": -0.38}, "easiest_top_over_the_lowest_state_in_the_perfect_crystal_eV": {"r²SCAN": 2.85, "PBEsol": 2.83, "RPBE": 2.62}, "easiest_direction_less_the_perfect_crystal_eV": {"r²SCAN": -1.18, "PBEsol": -1.12, "RPBE": -1.13}, "agreement": "The methods agree on the sign. In r²SCAN, PBEsol and RPBE the migration barrier is lower along the boundary. They span 0.06 eV, or 5% of the largest.", "with_the_segregation_energy_counted": {"about": "That difference plus the segregation energy is the change in the activation energy of the flux that this defect carries, while it's dilute and in equilibrium with the perfect crystal. A strongly bound one soon fills its sites, and then gains less. Another defect may carry more.", "easiest_direction_less_the_perfect_crystal_eV": {"r²SCAN": -1.69, "PBEsol": -1.59, "RPBE": -1.51}, "agreement": "The methods agree on the sign. In r²SCAN, PBEsol and RPBE that flux has a lower activation energy along the boundary. They span 0.18 eV, or 11% of the largest."}, "log10_rates": {"about": "The common logarithm of (kT/h) exp(−E/kT), per second, with that migration barrier as E. The prefactor is assumed, and entropies and correlation are left out, so it may be off by a few powers of ten. It's for a defect that is already there.", "at_100_C": {"easiest direction": {"r²SCAN": -32.6, "PBEsol": -31.7, "RPBE": -27.8, "spread": 4.8}, "perfect crystal": {"r²SCAN": -48.6, "PBEsol": -46.8, "RPBE": -42.9, "spread": 5.7}}, "at_400_C": {"easiest direction": {"r²SCAN": -12.1, "PBEsol": -11.6, "RPBE": -9.4, "spread": 2.7}, "perfect crystal": {"r²SCAN": -20.9, "PBEsol": -19.9, "RPBE": -17.8, "spread": 3.1}}}}, "structures": {"of": "C in place of N, with one N vacancy, at the boundary, relaxed in r²SCAN", "cell_A": [[4.2322, 6.6917, 0.0], [-4.2322, 6.6917, 0.0], [0.0, 0.0, 26.7021]], "boundary_at_z_A": 13.35, "symbols": "Ti Ti Ti Ti Ti Ti Ti Ti N N N N N N N N Ti Ti Ti Ti Ti Ti Ti Ti Ti Ti Ti Ti Ti Ti Ti Ti Ti Ti Ti Ti Ti Ti Ti Ti Ti Ti Ti Ti Ti Ti Ti Ti Ti Ti Ti Ti Ti Ti Ti Ti Ti Ti Ti Ti Ti Ti Ti Ti Ti Ti Ti Ti Ti Ti Ti Ti Ti Ti Ti Ti Ti Ti Ti Ti Ti Ti Ti Ti N N N N N N N N N N N N N N N N N N N N N N N N N N N N N N N N N N N N N N N N N N N N N N N N N N N N N N N N N N N N N N N N N N C", "lowest_form_A": [[0.0, 6.26, 0.69], [2.12, 4.11, 1.06], [2.12, 0.76, 25.64], [0.0, 2.92, 26.01], [0.0, 12.96, 0.69], [2.12, 10.8, 1.06], [2.12, 7.46, 25.64], [0.0, 9.61, 26.01], [2.12, 6.31, 0.65], [0.0, 4.24, 1.18], [0.0, 0.9, 25.52], [2.12, 2.97, 26.06], [2.12, 13.0, 0.65], [0.0, 10.93, 1.18], [0.0, 7.59, 25.52], [2.12, 9.66, 26.06], [0.0, 2.39, 2.16], [2.12, 0.34, 2.58], [-0.0, 5.01, 3.29], [2.12, 3.03, 4.06], [0.0, 0.95, 4.64], [2.12, 5.7, 5.35], [-0.0, 3.66, 5.99], [2.12, 1.66, 6.7], [0.0, 6.35, 7.37], [2.11, 4.3, 7.99], [0.02, 2.37, 8.73], [2.12, 0.28, 9.29], [-0.02, 5.02, 10.11], [2.12, 3.09, 10.73], [-0.16, 0.93, 11.2], [2.1, 5.85, 12.36], [0.02, 3.65, 12.66], [0.03, 0.48, 14.0], [2.12, 2.56, 14.4], [0.0, 4.33, 15.5], [2.12, 6.36, 15.9], [0.0, 1.69, 16.63], [2.12, 3.68, 17.4], [-0.0, 5.74, 17.98], [2.12, 1.0, 18.7], [0.0, 3.03, 19.33], [2.12, 5.03, 20.02], [-0.0, 0.33, 20.7], [2.12, 2.37, 21.34], [0.0, 4.31, 22.06], [2.12, 6.39, 22.64], [-0.0, 1.68, 23.4], [2.12, 3.69, 24.12], [0.0, 5.74, 24.54], [-0.0, 9.08, 2.16], [2.12, 7.03, 2.58], [0.0, 11.7, 3.29], [2.12, 9.72, 4.06], [-0.0, 7.64, 4.64], [2.12, 12.39, 5.36], [0.0, 10.35, 5.99], [2.12, 8.36, 6.68], [-0.0, 13.05, 7.37], [2.12, 11.02, 8.0], [-0.02, 9.06, 8.72], [2.12, 6.97, 9.26], [0.02, 11.69, 10.08], [2.12, 9.73, 10.75], [0.16, 7.65, 11.2], [2.13, 12.45, 12.33], [-0.02, 10.4, 12.66], [-0.03, 7.16, 14.0], [2.11, 9.26, 14.42], [-0.0, 11.02, 15.5], [2.11, 13.05, 15.92], [-0.0, 8.38, 16.64], [2.12, 10.36, 17.4], [0.0, 12.44, 17.98], [2.12, 7.69, 18.7], [-0.0, 9.72, 19.33], [2.12, 11.72, 20.02], [0.0, 7.02, 20.7], [2.12, 9.06, 21.34], [-0.0, 11.01, 22.06], [2.12, 13.08, 22.64], [0.0, 8.37, 23.4], [2.12, 10.38, 24.12], [0.0, 12.43, 24.54], [2.12, 2.35, 2.11], [0.0, 0.32, 2.58], [2.12, 5.01, 3.29], [0.0, 3.01, 4.02], [2.12, 0.99, 4.66], [0.0, 5.67, 5.33], [2.12, 3.68, 6.03], [-0.0, 1.66, 6.68], [2.12, 6.33, 7.32], [-0.0, 4.34, 8.03], [2.12, 2.33, 8.71], [0.0, 0.31, 9.33], [2.12, 4.99, 10.04], [0.01, 2.97, 10.76], [2.12, 3.7, 12.7], [2.11, 0.39, 13.96], [0.0, 2.47, 14.56], [2.12, 4.36, 15.45], [-0.0, 6.38, 15.91], [2.12, 1.69, 16.63], [-0.0, 3.69, 17.36], [2.12, 5.71, 18.0], [-0.0, 1.03, 18.67], [2.12, 3.01, 19.37], [0.0, 5.03, 20.02], [2.12, 0.35, 20.67], [-0.0, 2.34, 21.37], [2.12, 4.34, 22.04], [0.0, 6.37, 22.67], [2.12, 1.67, 23.41], [0.0, 3.68, 24.12], [2.12, 5.7, 24.59], [2.12, 9.04, 2.11], [-0.0, 7.02, 2.58], [2.12, 11.7, 3.3], [0.0, 9.7, 4.03], [2.12, 7.68, 4.66], [0.0, 12.36, 5.33], [2.12, 10.38, 6.03], [0.0, 8.36, 6.68], [2.12, 13.03, 7.35], [0.0, 11.04, 8.03], [2.12, 9.02, 8.69], [0.0, 7.01, 9.33], [2.11, 11.73, 10.09], [-0.01, 9.68, 10.76], [2.12, 7.65, 11.24], [0.01, 12.47, 12.17], [2.11, 10.4, 12.71], [2.12, 7.09, 14.0], [-0.0, 9.17, 14.54], [2.12, 11.05, 15.45], [-0.0, 13.07, 15.92], [2.11, 8.39, 16.63], [-0.0, 10.38, 17.37], [2.12, 12.4, 18.0], [-0.0, 7.72, 18.67], [2.12, 9.7, 19.37], [-0.0, 11.72, 20.02], [2.12, 7.04, 20.67], [0.0, 9.03, 21.37], [2.12, 11.04, 22.04], [0.0, 13.06, 22.67], [2.12, 8.36, 23.41], [0.0, 10.37, 24.12], [2.12, 12.4, 24.59], [-0.01, 5.78, 12.22]], "top_of_the_easiest_route_A": [[0.0, 6.26, 0.69], [2.12, 4.11, 1.06], [2.12, 0.76, 25.64], [0.0, 2.92, 26.01], [0.0, 12.96, 0.69], [2.12, 10.8, 1.06], [2.12, 7.46, 25.64], [0.0, 9.61, 26.01], [2.12, 6.31, 0.65], [0.0, 4.24, 1.18], [0.0, 0.9, 25.52], [2.12, 2.97, 26.06], [2.12, 13.0, 0.65], [0.0, 10.93, 1.18], [0.0, 7.59, 25.52], [2.12, 9.66, 26.06], [-0.01, 2.36, 2.13], [2.1, 0.32, 2.58], [-0.02, 4.98, 3.28], [2.1, 2.98, 4.04], [-0.03, 0.9, 4.63], [2.08, 5.63, 5.34], [-0.04, 3.6, 6.0], [2.07, 1.59, 6.65], [-0.06, 6.26, 7.33], [2.08, 4.24, 8.0], [-0.06, 2.25, 8.68], [2.07, 0.21, 9.27], [-0.04, 4.86, 9.94], [2.06, 2.86, 10.77], [-0.06, 0.86, 11.21], [2.16, 5.76, 12.21], [-0.01, 3.35, 12.68], [-0.1, 0.52, 13.98], [2.17, 2.76, 14.57], [0.04, 4.49, 15.47], [2.23, 6.43, 16.03], [0.08, 1.8, 16.59], [2.16, 3.77, 17.42], [0.06, 5.84, 18.01], [2.17, 1.1, 18.7], [0.05, 3.11, 19.34], [2.16, 5.11, 20.02], [0.04, 0.4, 20.73], [2.15, 2.43, 21.34], [0.03, 4.37, 22.06], [2.14, 6.44, 22.65], [0.02, 1.72, 23.4], [2.13, 3.72, 24.13], [0.01, 5.76, 24.54], [-0.01, 9.05, 2.14], [2.1, 7.01, 2.58], [-0.02, 11.67, 3.29], [2.09, 9.67, 4.04], [-0.03, 7.6, 4.63], [2.08, 12.32, 5.34], [-0.04, 10.28, 5.98], [2.07, 8.28, 6.66], [-0.05, 12.96, 7.32], [2.06, 10.93, 8.01], [-0.06, 8.93, 8.73], [2.02, 6.89, 9.3], [-0.1, 11.58, 10.04], [2.05, 9.49, 10.77], [-0.16, 7.53, 11.33], [1.95, 12.28, 11.99], [-0.04, 10.28, 12.67], [0.3, 7.36, 14.22], [2.19, 9.4, 14.54], [0.09, 11.16, 15.53], [2.21, 13.12, 15.98], [0.05, 8.52, 16.69], [2.19, 10.46, 17.43], [0.06, 12.54, 17.99], [2.18, 7.79, 18.71], [0.05, 9.8, 19.35], [2.16, 11.8, 20.03], [0.04, 7.1, 20.72], [2.15, 9.12, 21.34], [0.03, 11.06, 22.07], [2.14, 13.13, 22.65], [0.02, 8.41, 23.4], [2.13, 10.41, 24.13], [0.01, 12.45, 24.54], [2.1, 2.32, 2.1], [-0.01, 0.3, 2.58], [2.1, 4.97, 3.27], [-0.02, 2.96, 4.01], [2.09, 0.93, 4.64], [-0.03, 5.61, 5.3], [2.08, 3.61, 6.02], [-0.04, 1.58, 6.65], [2.06, 6.26, 7.32], [-0.05, 4.25, 8.0], [2.06, 2.24, 8.68], [-0.07, 0.21, 9.3], [2.05, 4.91, 10.07], [-0.06, 2.88, 10.68], [2.01, 0.88, 11.17], [2.06, 3.63, 12.7], [0.07, 2.52, 14.58], [2.17, 4.49, 15.46], [0.1, 6.52, 16.03], [2.18, 1.8, 16.64], [0.06, 3.79, 17.36], [2.18, 5.8, 18.04], [0.06, 1.12, 18.68], [2.16, 3.1, 19.39], [0.04, 5.1, 20.03], [2.16, 0.42, 20.67], [0.04, 2.4, 21.38], [2.15, 4.4, 22.04], [0.02, 6.41, 22.68], [2.14, 1.71, 23.41], [0.02, 3.71, 24.12], [2.13, 5.73, 24.58], [2.1, 9.01, 2.1], [-0.01, 6.99, 2.58], [2.1, 11.66, 3.27], [-0.02, 9.65, 4.01], [2.09, 7.63, 4.64], [-0.04, 12.3, 5.31], [2.08, 10.3, 6.02], [-0.04, 8.28, 6.67], [2.07, 12.95, 7.31], [-0.06, 10.94, 8.01], [2.06, 8.92, 8.69], [-0.07, 6.9, 9.35], [2.05, 11.57, 10.02], [-0.07, 9.56, 10.77], [2.02, 7.53, 11.25], [-0.05, 12.37, 12.22], [2.12, 10.27, 12.68], [2.22, 7.12, 13.99], [0.05, 9.32, 14.62], [2.18, 11.17, 15.46], [0.1, 13.19, 15.9], [2.19, 8.5, 16.67], [0.06, 10.5, 17.39], [2.18, 12.51, 17.99], [0.06, 7.81, 18.7], [2.17, 9.79, 19.39], [0.05, 11.8, 20.03], [2.16, 7.11, 20.68], [0.03, 9.09, 21.38], [2.15, 11.1, 22.04], [0.03, 13.1, 22.68], [2.14, 8.4, 23.41], [0.02, 10.4, 24.12], [2.13, 12.42, 24.58], [-1.13, 6.52, 13.3]]}, "run_times": ["search for forms and paths on the learned potential PET-MAD (151 atoms): 5,357 s on 16 vCPUs (AMD EPYC).", "r²SCAN relaxations of forms, paths and saddles in the DFT code, 16 runs (151 atoms): 14 to 186 s each on one H100.", "force constants on the learned potential PET-MAD, from which DFT's optimiser starts, 14 runs (151 atoms): 38 to 158 s each on 8 vCPUs (AMD EPYC, Intel Xeon).", "search for forms and paths on the learned potential PET-MAD, 10 runs (127 to 151 atoms): 4 to 624 s each on 8 vCPUs (AMD EPYC, Intel Xeon).", "r²SCAN single point, with a search for lower electronic states, in the DFT code, 20 runs (127 to 151 atoms): 30 to 76 s each on one H100.", "PBEsol stresses of the perfect crystal, for its lattice, in the DFT code (2 atoms): 5 s on 16 vCPUs (AMD EPYC).", "PBEsol single point, with a search for lower electronic states, in the DFT code, 8 runs (127 to 151 atoms): 20 to 24 s each on one H100.", "RPBE stresses of the perfect crystal, for its lattice, in the DFT code (2 atoms): 5 s on 16 vCPUs (AMD EPYC).", "RPBE single point, with a search for lower electronic states, in the DFT code, 8 runs (127 to 151 atoms): 19 to 41 s each on one H100.", "r²SCAN single point, with a search for lower electronic states, in the DFT code, 2 runs (128 to 152 atoms): 316 to 600 s each on 16 vCPUs (AMD EPYC).", "PBEsol single point, with a search for lower electronic states, in the DFT code, 2 runs (128 to 152 atoms): 151 to 347 s each on 16 vCPUs (AMD EPYC).", "RPBE single point, with a search for lower electronic states, in the DFT code, 2 runs (128 to 152 atoms): 141 to 306 s each on 16 vCPUs (AMD EPYC).", "r²SCAN relaxations of forms, paths and saddles in the DFT code, 4 runs (127 atoms): 417 to 727 s each on 8 vCPUs (AMD EPYC 9755)."]}